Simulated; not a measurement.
{"material": "I4/mmm Ca₄Sb₂O(001) on I4₁/amd ZrSiO₄(110)", "family": "junctions of semiconductors and insulators", "design": {"substrate": "ZrSiO4", "film": "Ca4Sb2O", "fit": 1}, "method": "One abrupt interface between two stoichiometric slabs in vacuum, at 0 K, with the film strained to the substrate. Each crystal was relaxed beforehand in r²SCAN+rVV10 in VASP. The learned potential PET-MAD ranked its faces and endings, and with D3 chose the arrangement, and but for a ferromagnet set the film's thinning and inner displacements and each slab's far face, which DFT holds as they are. r²SCAN+rVV10 in our DFT code (PAW, 480 eV, dipole correction) relaxed up to 6 Å on each side of the interface, and the same atoms of each slab alone, for up to three pairs of endings. The values are those of the pair with the highest work of separation less what its two cuts cost in the potential. Band edges are those of the unstrained bulk crystals in HSE06, plus any spin–orbit shift from r²SCAN in VASP, lined up by the atoms' potentials in each slab's middle, and followed to the interface along any field there.", "check_against_measurements": {"summary": "The valence offsets were compared with published measurements on 103 pairs, whatever face was measured, and the conduction offsets on 40, many of them derived from measured gaps. They were 0.91 and 0.93 eV off (root mean square). Half of the valence offsets were within 0.38 eV, but 19 missed by over 1 eV, and the worst by 3.9 eV. Sorted afterwards, those with a face that is said to be made neutral by a partly filled plane, or with a warning of a field, did no better than predicting no change, and those with a gap of over 6 eV were about 1.2 eV off. The work and the dipole are unchecked. About a fifth of the library was added after this comparison: most of its magnets, ordered alloys and semimetals, every crystal of over 24 atoms, and those with Pr, Nd or a noble gas.", "properties": {"valence offset": {"bar": "missed, with a mean error in a change of 0.92 eV, against a bar of 0.35 and 1.76 for predicting no change", "least_change_taken_as_resolved": "0.95 eV"}, "conduction offset": {"bar": "missed, with a mean error in a change of 0.70 eV, against a bar of 0.35 and 1.42 for predicting no change", "least_change_taken_as_resolved": "0.95 eV"}}}, "known_limit": "Our DFT code often warns that a k-mesh, which is shifted off Γ, lacks the crystal's symmetry. For 107 bulk crystals with that warning, the HSE06 gaps were within 0.1 eV of VASP's. Its effect on the slabs is untested.", "warnings": ["Nothing tests whether the two crystals would react, or whether this interface could be grown. Other faces, endings or oxygen contents can give very different values."], "substrate": {"formula": "ZrSiO4", "space_group": "I4_1/amd", "lattice_lengths_A": [6.605, 6.605, 5.99], "face": "(110)", "cells_in_the_ending": 1, "outer_planes_before_relaxing": "O₂, ZrSi at 0.9 Å, O₂ at 1.7 Å, O₂ at 2.3 Å", "hse06_gap_eV": 6.49, "spin_orbit_coupling_included": true, "bare_ionisation_energy_eV": 9.27, "bare_electron_affinity_eV": 2.78}, "film": {"formula": "Ca4Sb2O", "space_group": "I4/mmm", "lattice_lengths_A": [4.679, 4.679, 16.253], "face": "(001)", "cells_in_the_ending": 1, "outer_planes_before_relaxing": "Ca, Sb at 0.4 Å, Ca₂O at 2.7 Å", "hse06_gap_eV": 1.36, "spin_orbit_coupling_included": true, "bare_ionisation_energy_eV": 3.89, "bare_electron_affinity_eV": 2.52}, "fit": "4 cells of Ca₄Sb₂O(001) on 3 of ZrSiO₄(110), with [100] along [1-10], in 83.9 Å² and 228 atoms; the film is strained by −0.2% and −4.0% in the plane and +1.2% along its normal", "values": {"valence_offset_eV": 5.46, "conduction_offset_eV": 0.33, "work_of_separation_J_per_m2": 0.54, "shortest_distance_across_A": 2.38, "interface_dipole_eV": 0.08, "alignment": "staggered (type II), with the lower conduction edge in ZrSiO₄ and the higher valence edge in Ca₄Sb₂O"}, "standard_errors": {}, "definitions": {"valence_offset_eV": "The film's valence edge less the substrate's.", "conduction_offset_eV": "The film's conduction edge less the substrate's.", "work_of_separation_J_per_m2": "The energy to part the interface into two relaxed slabs, with the film still strained.", "shortest_distance_across_A": "The shortest distance between an atom of the substrate and one of the film.", "interface_dipole_eV": "How far joining raises the film's levels against the substrate's, from where a common vacuum level puts them."}, "search": ["the learned potential PET-MAD, with D3's dispersion, relaxed 32 placings, and has a work of separation of 0.74 J/m² for this one", "ZrSiO₄ ends, before relaxing and in one cell of its face, in O₂, ZrSi at 0.9 Å, O₂ at 1.7 Å, O₂ at 2.3 Å", "Ca₄Sb₂O ends, before relaxing and in one cell of its face, in Ca, Sb at 0.4 Å, Ca₂O at 2.7 Å"], "other_endings": [], "bonding": "shortest distance across 2.38 Å (Ca–O, the film's atom first); contacts within 1.17 times their covalent radii and 0.7 Å of both atoms' shortest: Ca–O 4.8 per nm² at 2.38–2.51 Å, Ca–Si 1.2 per nm² at 3.02 Å, Ca–Zr 1.2 per nm² at 3.61 Å", "structure": {"cell_A": [[-7.864, 5.042, 0.0], [-0.918, -10.084, 0.0], [0.0, 0.0, 56.0]], "symbols": "O O Zr Si O O O O Zr Si O O O O Zr Si O O O O Zr Si O O O O Zr Si O O O O Zr Si O O O O Zr Si O O O O Zr Si O O O O Zr Si O O O O Zr Si O O O O Zr Si O O O O Zr Si O O O O Zr Si O O O O Zr Si O O O O Zr Si O O O O Zr Si O O O O Zr Si O O O O Zr Si O O O O Zr Si O O O O Zr Si O O O O Zr Si O O O O Zr Si O O O O Zr Si O O O O Zr Si O O Ca Sb Ca Ca O Sb Ca Ca Sb Ca Ca O Sb Ca Ca Sb Ca Ca O Sb Ca Ca Sb Ca Ca O Sb Ca Ca Sb Ca Ca O Sb Ca Ca Sb Ca Ca O Sb Ca Ca Sb Ca Ca O Sb Ca Ca Sb Ca Ca O Sb Ca Ca Sb Ca Ca O Sb Ca Ca Sb Ca Ca O Sb Ca Ca Sb Ca Ca O Sb Ca Ca Sb Ca Ca O Sb Ca", "substrate_atoms": 144, "positions_from_the_learned_potential_A": [[-6.9, 1.09, 6.75], [-4.18, -1.1, 6.74], [-2.78, -0.0, 7.78], [-4.39, -2.52, 7.54], [-8.06, 2.24, 8.48], [-3.05, -2.23, 8.5], [-1.91, -4.62, 9.18], [-1.33, -0.41, 9.19], [-1.62, -2.52, 10.01], [-5.55, 0.0, 10.04], [-3.37, -3.68, 10.9], [-7.72, 3.68, 10.9], [-2.63, -1.37, 11.5], [-0.6, -3.68, 11.49], [-4.39, -2.52, 12.36], [-2.77, -0.0, 12.36], [-4.08, -0.44, 13.22], [-7.02, 0.44, 13.22], [-0.31, -2.08, 13.84], [-2.92, -2.96, 13.84], [-5.55, -0.0, 14.7], [-1.62, -2.52, 14.7], [-1.76, -1.15, 15.56], [-1.47, -3.89, 15.56], [-6.56, 1.15, 16.17], [-4.54, -1.15, 16.17], [-0.46, -5.04, 17.03], [-4.39, -2.52, 17.03], [-8.01, 2.08, 17.89], [-3.09, -2.08, 17.89], [-1.93, -4.6, 18.51], [-1.3, -0.44, 18.51], [-1.62, -2.52, 19.37], [-5.55, -0.0, 19.37], [-3.37, -3.69, 20.28], [-7.74, 3.69, 20.27], [-2.65, -1.36, 20.88], [-0.58, -3.69, 20.9], [-4.39, -2.52, 21.71], [-2.8, 0.01, 21.7], [-4.08, -0.41, 22.62], [-7.02, 0.39, 22.66], [-0.28, -2.22, 23.26], [-2.95, -2.83, 23.27], [-3.26, -5.05, 24.0], [-1.62, -2.47, 24.21], [-1.38, -1.04, 25.0], [-1.89, -3.83, 25.14], [-2.27, -8.99, 6.75], [-6.5, 3.94, 6.74], [-6.01, -5.04, 7.78], [-6.71, 2.52, 7.54], [-3.43, -7.85, 8.48], [-5.36, 2.82, 8.5], [-4.23, 0.42, 9.18], [-4.56, -5.46, 9.19], [-4.85, -7.56, 10.01], [-0.0, 0.0, 10.04], [-5.68, 1.36, 10.9], [-3.09, -6.41, 10.9], [-5.87, -6.41, 11.5], [-2.91, 1.36, 11.49], [-6.71, 2.52, 12.36], [-6.01, -5.04, 12.36], [-7.31, -5.48, 13.22], [-1.47, 0.44, 13.22], [-3.55, -7.12, 13.84], [-5.24, 2.08, 13.84], [-7.86, 5.04, 14.7], [-3.93, 2.52, 14.7], [-5.0, -6.2, 15.56], [-3.79, 1.15, 15.56], [-1.93, -8.93, 16.17], [-6.85, 3.89, 16.17], [-2.77, -0.0, 17.03], [-6.71, 2.52, 17.03], [-3.38, -8.0, 17.89], [-5.4, 2.96, 17.89], [-4.24, 0.44, 18.51], [-4.54, -5.48, 18.51], [-3.93, 2.52, 19.37], [-7.86, 5.04, 19.37], [-5.69, 1.35, 20.27], [-3.09, -6.39, 20.27], [-5.85, -6.42, 20.87], [-2.93, 1.38, 20.86], [-6.72, 2.51, 21.68], [-5.99, -5.05, 21.7], [-7.3, -5.48, 22.55], [-1.48, 0.45, 22.56], [-3.51, -7.2, 23.21], [-5.27, 2.16, 23.21], [-5.53, -0.0, 24.0], [-3.93, 2.52, 24.08], [-4.73, -6.22, 25.01], [-4.06, 1.18, 25.01], [-4.59, -3.95, 6.75], [-1.87, -6.15, 6.74], [-0.46, -5.04, 7.78], [-2.08, -7.56, 7.54], [-5.74, -2.81, 8.48], [-0.73, -7.27, 8.5], [-7.46, -4.62, 9.18], [-6.88, -0.41, 9.19], [-7.17, -2.52, 10.01], [-3.23, -5.04, 10.04], [-1.05, -8.72, 10.9], [-5.41, -1.36, 10.9], [-8.18, -1.37, 11.5], [-6.15, -3.68, 11.49], [-2.08, -7.56, 12.36], [-8.32, -0.0, 12.36], [-1.76, -5.48, 13.22], [-4.7, -4.6, 13.22], [-5.86, -2.08, 13.84], [-8.47, -2.96, 13.84], [-3.23, -5.04, 14.7], [-7.16, -2.52, 14.7], [-7.31, -1.15, 15.56], [-7.02, -3.89, 15.56], [-4.24, -3.89, 16.17], [-2.22, -6.2, 16.17], [-6.01, -5.04, 17.03], [-2.08, -7.56, 17.03], [-5.7, -2.96, 17.89], [-0.77, -7.12, 17.89], [-7.48, -4.6, 18.51], [-6.85, -0.44, 18.51], [-7.16, -2.52, 19.37], [-3.23, -5.04, 19.37], [-1.05, -8.73, 20.27], [-5.42, -1.35, 20.28], [-8.2, -1.36, 20.89], [-6.13, -3.68, 20.88], [-2.06, -7.55, 21.69], [-0.46, -5.04, 21.76], [-1.77, -5.43, 22.66], [-4.7, -4.63, 22.63], [-5.83, -2.21, 23.28], [-8.5, -2.82, 23.26], [-0.0, -0.0, 23.86], [-7.16, -2.57, 24.22], [-6.89, -1.21, 25.15], [-7.41, -4.0, 25.01], [-8.77, -5.03, 49.26], [-3.17, -0.62, 49.0], [-5.13, 0.64, 46.67], [-4.38, -2.51, 46.69], [-6.34, -1.25, 46.75], [-3.17, -0.62, 44.37], [-6.34, -1.25, 43.93], [-3.16, -0.62, 41.19], [-6.34, -1.25, 40.74], [-4.38, -2.51, 38.44], [-5.13, 0.64, 38.44], [-3.17, -0.62, 38.44], [-6.34, -1.25, 36.15], [-3.17, -0.62, 35.7], [-8.77, -5.03, 32.96], [-3.16, -0.62, 32.51], [-1.2, -1.88, 30.22], [-2.91, -8.8, 30.19], [-8.77, -5.03, 30.08], [-3.25, -0.63, 27.95], [-6.44, -1.3, 27.46], [-4.84, -7.55, 49.26], [-7.1, 1.9, 49.0], [-1.2, -1.88, 46.67], [-8.31, 0.01, 46.69], [-2.41, -3.77, 46.75], [-7.1, 1.9, 44.37], [-2.41, -3.77, 43.93], [-7.1, 1.9, 41.19], [-2.41, -3.77, 40.74], [-8.31, 0.01, 38.44], [-1.2, -1.88, 38.44], [-7.1, 1.91, 38.44], [-2.41, -3.77, 36.15], [-7.1, 1.9, 35.7], [-4.84, -7.55, 32.96], [-7.1, 1.9, 32.51], [-5.13, 0.65, 30.2], [-6.76, -6.31, 30.19], [-4.84, -7.55, 30.53], [-7.02, 1.88, 27.83], [-2.31, -3.72, 27.45], [-2.41, -3.77, 49.26], [-5.59, -4.4, 49.0], [-7.56, -3.14, 46.67], [-6.8, -6.29, 46.69], [-8.77, -5.03, 46.75], [-5.59, -4.4, 44.37], [-8.77, -5.03, 43.93], [-5.59, -4.4, 41.19], [-8.77, -5.03, 40.74], [-6.8, -6.29, 38.44], [-7.56, -3.14, 38.44], [-5.59, -4.4, 38.44], [-8.77, -5.03, 36.15], [-5.59, -4.4, 35.7], [-2.41, -3.77, 32.96], [-5.59, -4.4, 32.51], [-3.62, -5.67, 30.2], [-4.37, -2.51, 30.24], [-2.39, -3.78, 30.38], [-5.5, -4.39, 27.95], [-8.76, -5.03, 27.6], [-6.34, -1.25, 49.26], [-1.66, -6.92, 49.0], [-3.63, -5.66, 46.67], [-2.87, -8.81, 46.69], [-4.84, -7.55, 46.75], [-1.66, -6.92, 44.37], [-4.84, -7.55, 43.93], [-1.66, -6.92, 41.19], [-4.84, -7.55, 40.74], [-2.87, -8.81, 38.44], [-3.62, -5.66, 38.44], [-1.66, -6.92, 38.44], [-4.84, -7.55, 36.15], [-1.66, -6.92, 35.7], [-6.34, -1.25, 32.96], [-1.66, -6.92, 32.51], [-7.55, -3.14, 30.22], [-8.31, 0.01, 30.23], [-6.36, -1.24, 30.36], [-1.74, -6.9, 27.83], [-4.84, -7.55, 27.13]], "relaxed_positions_A": [[-6.9, 1.09, 6.75], [-4.18, -1.1, 6.74], [-2.78, -0.0, 7.78], [-4.39, -2.52, 7.54], [-8.06, 2.24, 8.48], [-3.05, -2.23, 8.5], [-1.91, -4.62, 9.18], [-1.33, -0.41, 9.19], [-1.62, -2.52, 10.01], [-5.55, 0.0, 10.04], [-3.37, -3.68, 10.9], [-7.72, 3.68, 10.9], [-2.63, -1.37, 11.5], [-0.6, -3.68, 11.49], [-4.39, -2.52, 12.36], [-2.77, 0.0, 12.36], [-4.08, -0.44, 13.22], [-7.02, 0.44, 13.22], [-0.31, -2.08, 13.84], [-2.92, -2.96, 13.84], [-5.55, 0.0, 14.7], [-1.62, -2.52, 14.7], [-1.76, -1.15, 15.56], [-1.47, -3.89, 15.56], [-6.56, 1.15, 16.17], [-4.54, -1.15, 16.17], [-0.46, -5.04, 17.03], [-4.39, -2.52, 17.03], [-8.01, 2.08, 17.89], [-3.09, -2.08, 17.89], [-1.93, -4.6, 18.51], [-1.3, -0.44, 18.51], [-1.62, -2.52, 19.37], [-5.55, 0.0, 19.37], [-3.37, -3.68, 20.24], [-7.73, 3.67, 20.23], [-2.64, -1.36, 20.84], [-0.59, -3.69, 20.85], [-4.39, -2.52, 21.74], [-2.8, 0.01, 21.68], [-4.1, -0.42, 22.57], [-7.0, 0.39, 22.61], [-0.29, -2.23, 23.23], [-2.95, -2.83, 23.25], [-3.25, -5.04, 24.04], [-1.62, -2.47, 24.2], [-1.39, -1.02, 24.96], [-1.86, -3.83, 25.1], [-2.27, -8.99, 6.75], [-6.5, 3.94, 6.74], [-6.01, -5.04, 7.78], [-6.71, 2.52, 7.54], [-3.43, -7.85, 8.48], [-5.36, 2.82, 8.5], [-4.23, 0.42, 9.18], [-4.56, -5.46, 9.19], [-4.85, -7.56, 10.01], [-0.0, 0.0, 10.04], [-5.68, 1.36, 10.9], [-3.09, -6.41, 10.9], [-5.87, -6.41, 11.5], [-2.91, 1.36, 11.49], [-6.71, 2.52, 12.36], [-6.01, -5.04, 12.36], [-7.31, -5.48, 13.22], [-1.47, 0.44, 13.22], [-3.55, -7.12, 13.84], [-5.24, 2.08, 13.84], [-7.86, 5.04, 14.7], [-3.93, 2.52, 14.7], [-5.0, -6.2, 15.56], [-3.79, 1.15, 15.56], [-1.93, -8.93, 16.17], [-6.85, 3.89, 16.17], [-2.77, 0.0, 17.03], [-6.71, 2.52, 17.03], [-3.38, -8.0, 17.89], [-5.4, 2.96, 17.89], [-4.24, 0.44, 18.51], [-4.54, -5.48, 18.51], [-3.93, 2.52, 19.37], [-7.86, 5.04, 19.37], [-5.7, 1.36, 20.23], [-3.08, -6.41, 20.23], [-5.84, -6.41, 20.82], [-2.94, 1.37, 20.82], [-6.72, 2.5, 21.7], [-5.98, -5.05, 21.68], [-7.31, -5.5, 22.51], [-1.47, 0.45, 22.5], [-3.52, -7.19, 23.14], [-5.27, 2.15, 23.14], [-5.53, 0.0, 24.04], [-3.93, 2.52, 24.02], [-4.77, -6.22, 24.93], [-4.01, 1.18, 24.93], [-4.59, -3.95, 6.75], [-1.87, -6.15, 6.74], [-0.46, -5.04, 7.78], [-2.08, -7.56, 7.54], [-5.74, -2.81, 8.48], [-0.73, -7.27, 8.5], [-7.46, -4.62, 9.18], [-6.88, -0.41, 9.19], [-7.17, -2.52, 10.01], [-3.23, -5.04, 10.04], [-1.05, -8.72, 10.9], [-5.41, -1.36, 10.9], [-8.18, -1.37, 11.5], [-6.15, -3.68, 11.49], [-2.08, -7.56, 12.36], [-8.32, 0.0, 12.36], [-1.76, -5.48, 13.22], [-4.7, -4.6, 13.22], [-5.86, -2.08, 13.84], [-8.47, -2.96, 13.84], [-3.23, -5.04, 14.7], [-7.16, -2.52, 14.7], [-7.31, -1.15, 15.56], [-7.02, -3.89, 15.56], [-4.24, -3.89, 16.17], [-2.22, -6.2, 16.17], [-6.01, -5.04, 17.03], [-2.08, -7.56, 17.03], [-5.7, -2.96, 17.89], [-0.77, -7.12, 17.89], [-7.48, -4.6, 18.51], [-6.85, -0.44, 18.51], [-7.16, -2.52, 19.37], [-3.23, -5.04, 19.37], [-1.05, -8.72, 20.23], [-5.41, -1.36, 20.24], [-8.19, -1.35, 20.85], [-6.14, -3.68, 20.84], [-2.06, -7.54, 21.7], [-0.46, -5.04, 21.74], [-1.78, -5.43, 22.61], [-4.68, -4.62, 22.58], [-5.84, -2.22, 23.25], [-8.49, -2.82, 23.23], [-0.0, -0.0, 23.86], [-7.16, -2.57, 24.21], [-6.92, -1.21, 25.11], [-7.4, -4.02, 24.97], [-8.77, -5.03, 49.08], [-3.17, -0.62, 48.83], [-5.13, 0.64, 46.5], [-4.38, -2.51, 46.51], [-6.34, -1.25, 46.57], [-3.17, -0.62, 44.2], [-6.34, -1.25, 43.75], [-3.16, -0.62, 41.01], [-6.34, -1.25, 40.57], [-4.38, -2.51, 38.27], [-5.13, 0.64, 38.27], [-3.17, -0.62, 38.27], [-6.34, -1.25, 35.97], [-3.16, -0.62, 35.52], [-8.77, -5.03, 32.78], [-3.16, -0.62, 32.34], [-1.2, -1.87, 30.06], [-2.91, -8.8, 30.02], [-8.77, -5.03, 29.87], [-3.24, -0.64, 27.79], [-6.41, -1.29, 27.44], [-4.84, -7.55, 49.08], [-7.1, 1.9, 48.83], [-1.2, -1.88, 46.5], [-8.31, 0.01, 46.51], [-2.41, -3.77, 46.57], [-7.1, 1.9, 44.2], [-2.41, -3.77, 43.75], [-7.1, 1.9, 41.01], [-2.41, -3.77, 40.57], [-8.31, 0.01, 38.27], [-1.2, -1.88, 38.27], [-7.1, 1.9, 38.27], [-2.41, -3.77, 35.97], [-7.1, 1.9, 35.52], [-4.84, -7.55, 32.78], [-7.1, 1.9, 32.34], [-5.13, 0.65, 30.04], [-6.76, -6.31, 30.02], [-4.84, -7.55, 30.3], [-7.02, 1.9, 27.62], [-2.34, -3.73, 27.44], [-2.41, -3.77, 49.08], [-5.59, -4.4, 48.83], [-7.56, -3.14, 46.5], [-6.8, -6.29, 46.51], [-8.77, -5.03, 46.57], [-5.59, -4.4, 44.2], [-8.77, -5.03, 43.75], [-5.59, -4.4, 41.01], [-8.77, -5.03, 40.57], [-6.8, -6.29, 38.27], [-7.56, -3.14, 38.27], [-5.59, -4.4, 38.27], [-8.77, -5.03, 35.97], [-5.59, -4.4, 35.52], [-2.41, -3.77, 32.78], [-5.59, -4.4, 32.34], [-3.63, -5.67, 30.04], [-4.38, -2.51, 30.08], [-2.38, -3.78, 30.04], [-5.51, -4.38, 27.79], [-8.76, -5.03, 27.47], [-6.34, -1.25, 49.08], [-1.66, -6.92, 48.83], [-3.63, -5.66, 46.5], [-2.87, -8.81, 46.51], [-4.84, -7.55, 46.57], [-1.66, -6.92, 44.2], [-4.84, -7.55, 43.75], [-1.66, -6.92, 41.01], [-4.83, -7.55, 40.57], [-2.87, -8.81, 38.27], [-3.62, -5.66, 38.27], [-1.66, -6.92, 38.27], [-4.84, -7.55, 35.97], [-1.66, -6.92, 35.52], [-6.34, -1.25, 32.78], [-1.66, -6.92, 32.34], [-7.55, -3.15, 30.07], [-8.31, 0.01, 30.04], [-6.38, -1.24, 30.03], [-1.74, -6.92, 27.62], [-4.84, -7.56, 27.04]], "largest_force_eV_per_A": 0.037}, "run_times": ["structure search with the learned potential PET-MAD and D3 (228 atoms): 577 s on 16 vCPUs (AMD EPYC).", "r²SCAN+rVV10 potentials and edges of a bulk crystal in our DFT code, 2 runs (7 to 12 atoms): 5 to 9 s each on 16 vCPUs (AMD EPYC).", "HSE06 band edges of a bulk crystal in our DFT code, 2 runs (7 to 12 atoms): 9 s each on 16 vCPUs (AMD EPYC).", "r²SCAN+rVV10 relaxation of a slab in our DFT code, 3 runs (84 to 228 atoms): 91 to 1,317 s each on 16 vCPUs (AMD EPYC, Intel Xeon).", "r²SCAN+rVV10 single point of a slab in our DFT code (228 atoms): 292 s on 60 vCPUs (AMD EPYC).", "r²SCAN+rVV10 single point of a slab in our DFT code, 2 runs (84 to 144 atoms): 109 to 143 s each on 16 vCPUs (AMD EPYC)."]}